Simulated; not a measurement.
{"series": "Clusters of 5 atoms on W(110), with half a layer of O in threefold hollows (2×1)", "what_changes": "the metal", "about": "These values are gathered from the members' own records, and the series may have further members that aren't given here. A pair of members is compared in the methods that have both. The methods disagree on it if two put it in opposite orders, each by more than any stated margin, and it's otherwise too close to tell if one is within that margin. Signs are counted likewise. A percentage is null where the mean size is within the margin. Agreement between methods doesn't show that they're right.", "quantities": [{"quantity": "heaped less flat, for the whole cluster (positive if flat is lower), in eV", "methods_and_checks": ["Slab DFT in our DFT code, on the lowest flat and heaped clusters that a search with learned potentials and DFT found. Each semilocal method relaxed those, and any hybrid's or VASP's values are single points. A positive binding is a gain. One that breaks or much stretches a bond of the slab counts as reacted, and is used only where no other was found, or where most clusters react. A cluster is heaped if an atom sits on top of others, or stands over 1.2 Å above one and clearly further from the slab, so an upright one counts. Any other is called flat, and can be tilted, puckered or even three-dimensional. Either may be a saddle. This method missed our own marks against measurements. In r²SCAN+rVV10, dimers' binding on metals had a median error of 47% (0.09 eV; always guessing the measured median gives 34%), too strong in 6 of 14, with the right sign in 10 of 11 changes over 0.1 eV. Lone atoms' binding, nearly all on metals, had a median error of 26% (0.53 eV; always guessing the measured median gives 15%), too strong in 21 of 26, with the right sign in 48 of 62 changes over 0.1 eV. Whether the flat cluster of six is the lower gave the observed wetting in 50 of 59 pairs, and wrongly said 'wets' in 9 and 'does not wet' in 0, while guessing that metals alone are wetted gets 50. No nitride, silica or passivated face was among these. The search can miss a form's lowest cluster, and the slab, its mesh or a sheet's cell can be too small. A search of twice the effort from another seed, on 25 random pairs whose surface mostly stays intact, ended over 0.1 eV lower for 8 of 129 structures and as much higher for 1 (by at most 1.2 eV, or 11% of that one's binding against free atoms). It found 6 forms that the first hadn't, and missed 3. With a denser mesh (and a metal one layer thicker) or a wider sheet, the binding per atom of 12 clusters of four against free atoms moved by at most 0.09 eV (2%). Heaped less flat moved by at most 0.11 eV (10% of its mean size), but for one case whose new search missed the lowest heap, by 2.0 eV."], "members": [{"member": "Ag", "note": "Its flat form's atoms differ in height by 1.2 Å, so that form isn't a level layer. Its own record lists doubts.", "r²SCAN+rVV10": -0.04, "PBEsol": -0.25}, {"member": "Bi", "note": "Its flat form's atoms differ in height by 1.2 Å, so that form isn't a level layer. Its own record lists doubts.", "r²SCAN+rVV10": 0.08, "PBEsol": 0.1}, {"member": "Cu", "note": "Its own record lists doubts.", "r²SCAN+rVV10": 0.22, "RPBE": -0.22, "PBEsol": 0.16}, {"member": "In", "note": "Its flat form's atoms differ in height by 1.0 Å, so that form isn't a level layer. Its own record lists doubts.", "r²SCAN+rVV10": 0.45, "PBEsol": 0.37}, {"member": "Ni", "note": "Its flat form's atoms differ in height by 0.9 Å, so that form isn't a level layer. A reacted structure lies 1.2 eV lower in r²SCAN+rVV10. Its own record lists doubts.", "r²SCAN+rVV10": 0.51}, {"member": "Pd", "note": "Its flat form's atoms differ in height by 1.1 Å, so that form isn't a level layer. A reacted structure lies 2.8 eV lower in r²SCAN+rVV10. Its own record lists doubts.", "r²SCAN+rVV10": 0.96, "PBEsol": 0.74}, {"member": "Pt", "note": "Its flat form's atoms differ in height by 1.1 Å, so that form isn't a level layer. A reacted structure lies 4.7 eV lower in r²SCAN+rVV10. Its own record lists doubts.", "r²SCAN+rVV10": 0.44, "RPBE": -0.26, "PBEsol": 0.13}, {"member": "Sb", "note": "Its flat form's atoms differ in height by 1.1 Å, so that form isn't a level layer. Its own record lists doubts.", "r²SCAN+rVV10": 1.04, "RPBE": 0.7, "PBEsol": 1.02}, {"member": "Sn", "note": "Its flat form's atoms differ in height by 0.9 Å, so that form isn't a level layer. Its own record lists doubts.", "r²SCAN+rVV10": 0.77, "RPBE": 0.4, "PBEsol": 0.75}, {"member": "Zn", "note": "Its flat form's atoms differ in height by 1.0 Å, so that form isn't a level layer. Its own record lists doubts.", "r²SCAN+rVV10": 0.34, "RPBE": 0.17, "PBEsol": 0.34}], "agreement": {"margin": 0.05, "all methods": {"on_each_member's_sign": {"agree": 6, "disagree": 2, "too_close_to_tell": 1}, "on_each_pair's_order": {"agree": 30, "disagree": 1, "too_close_to_tell": 5}}, "PBEsol against r²SCAN+rVV10": {"on_each_member's_sign": {"agree": 8, "disagree": 0, "too_close_to_tell": 1}, "on_each_pair's_order": {"agree": 30, "disagree": 1, "too_close_to_tell": 5}, "mean_difference": -0.1, "mean_absolute_difference_as_percent_of_the_mean_size": 21.7, "mean_absolute_difference_in_changes_between_members_as_percent_of_their_mean_size": 29.6}, "RPBE against r²SCAN+rVV10": {"on_each_member's_sign": {"agree": 3, "disagree": 2}, "on_each_pair's_order": {"agree": 8, "disagree": 1, "too_close_to_tell": 1}, "mean_difference": -0.404, "mean_absolute_difference_as_percent_of_the_mean_size": 71.9, "mean_absolute_difference_in_changes_between_members_as_percent_of_their_mean_size": 56.0}}}, {"quantity": "binding per atom, against lone adatoms, in eV", "methods_and_checks": ["Slab DFT in our DFT code, on the lowest flat and heaped clusters that a search with learned potentials and DFT found. Each semilocal method relaxed those, and any hybrid's or VASP's values are single points. A positive binding is a gain. One that breaks or much stretches a bond of the slab counts as reacted, and is used only where no other was found, or where most clusters react. A cluster is heaped if an atom sits on top of others, or stands over 1.2 Å above one and clearly further from the slab, so an upright one counts. Any other is called flat, and can be tilted, puckered or even three-dimensional. Either may be a saddle. This method missed our own marks against measurements. In r²SCAN+rVV10, dimers' binding on metals had a median error of 47% (0.09 eV; always guessing the measured median gives 34%), too strong in 6 of 14, with the right sign in 10 of 11 changes over 0.1 eV. Lone atoms' binding, nearly all on metals, had a median error of 26% (0.53 eV; always guessing the measured median gives 15%), too strong in 21 of 26, with the right sign in 48 of 62 changes over 0.1 eV. Whether the flat cluster of six is the lower gave the observed wetting in 50 of 59 pairs, and wrongly said 'wets' in 9 and 'does not wet' in 0, while guessing that metals alone are wetted gets 50. No nitride, silica or passivated face was among these. The search can miss a form's lowest cluster, and the slab, its mesh or a sheet's cell can be too small. A search of twice the effort from another seed, on 25 random pairs whose surface mostly stays intact, ended over 0.1 eV lower for 8 of 129 structures and as much higher for 1 (by at most 1.2 eV, or 11% of that one's binding against free atoms). It found 6 forms that the first hadn't, and missed 3. With a denser mesh (and a metal one layer thicker) or a wider sheet, the binding per atom of 12 clusters of four against free atoms moved by at most 0.09 eV (2%). Heaped less flat moved by at most 0.11 eV (10% of its mean size), but for one case whose new search missed the lowest heap, by 2.0 eV."], "members": [{"member": "Ag", "note": "Its flat form's atoms differ in height by 1.2 Å, so that form isn't a level layer. Its own record lists doubts.", "r²SCAN+rVV10": 0.0, "RPBE": 0.04, "PBEsol": 0.01}, {"member": "Au", "note": "Its own record lists doubts.", "r²SCAN+rVV10": -0.08, "RPBE": -0.03, "PBEsol": -0.04}, {"member": "Bi", "note": "Its flat form's atoms differ in height by 1.2 Å, so that form isn't a level layer. Its own record lists doubts.", "r²SCAN+rVV10": -0.2, "RPBE": -0.18, "PBEsol": -0.22}, {"member": "Cu", "note": "Its own record lists doubts.", "r²SCAN+rVV10": 0.15, "RPBE": 0.06, "PBEsol": 0.1}, {"member": "In", "note": "Its flat form's atoms differ in height by 1.0 Å, so that form isn't a level layer. Its own record lists doubts.", "r²SCAN+rVV10": 0.03, "PBEsol": 0.01}, {"member": "Ni", "note": "Its flat form's atoms differ in height by 0.9 Å, so that form isn't a level layer. A reacted structure lies 1.2 eV lower in r²SCAN+rVV10. Its own record lists doubts.", "r²SCAN+rVV10": 0.1}, {"member": "Pd", "note": "Its flat form's atoms differ in height by 1.1 Å, so that form isn't a level layer. A reacted structure lies 2.8 eV lower in r²SCAN+rVV10. Its own record lists doubts.", "r²SCAN+rVV10": -0.27, "PBEsol": -0.28}, {"member": "Pt", "note": "Its flat form's atoms differ in height by 1.1 Å, so that form isn't a level layer. A reacted structure lies 4.7 eV lower in r²SCAN+rVV10. Its own record lists doubts.", "r²SCAN+rVV10": -0.45, "RPBE": -0.45, "PBEsol": -0.44}, {"member": "Sb", "note": "Its flat form's atoms differ in height by 1.1 Å, so that form isn't a level layer. Its own record lists doubts.", "r²SCAN+rVV10": -0.3, "RPBE": -0.28, "PBEsol": -0.3}, {"member": "Sn", "note": "Its flat form's atoms differ in height by 0.9 Å, so that form isn't a level layer. Its own record lists doubts.", "r²SCAN+rVV10": -0.04, "RPBE": -0.11, "PBEsol": -0.05}, {"member": "Zn", "note": "Its flat form's atoms differ in height by 1.0 Å, so that form isn't a level layer. Its own record lists doubts.", "r²SCAN+rVV10": 0.24, "RPBE": 0.15, "PBEsol": 0.18}], "agreement": {"margin": 0.04, "all methods": {"on_each_member's_sign": {"agree": 6, "disagree": 0, "too_close_to_tell": 4}, "on_each_pair's_order": {"agree": 40, "disagree": 0, "too_close_to_tell": 5}}, "PBEsol against r²SCAN+rVV10": {"on_each_member's_sign": {"agree": 6, "disagree": 0, "too_close_to_tell": 4}, "on_each_pair's_order": {"agree": 41, "disagree": 0, "too_close_to_tell": 4}, "mean_difference": -0.011, "mean_absolute_difference_as_percent_of_the_mean_size": 13.1, "mean_absolute_difference_in_changes_between_members_as_percent_of_their_mean_size": 13.3}, "RPBE against r²SCAN+rVV10": {"on_each_member's_sign": {"agree": 5, "disagree": 0, "too_close_to_tell": 3}, "on_each_pair's_order": {"agree": 25, "disagree": 0, "too_close_to_tell": 3}, "mean_difference": -0.015, "mean_absolute_difference_as_percent_of_the_mean_size": 26.0, "mean_absolute_difference_in_changes_between_members_as_percent_of_their_mean_size": 24.9}}}, {"quantity": "energy per atom over the bulk metal, in eV", "methods_and_checks": ["Slab DFT in our DFT code, on the lowest flat and heaped clusters that a search with learned potentials and DFT found. Each semilocal method relaxed those, and any hybrid's or VASP's values are single points. A positive binding is a gain. One that breaks or much stretches a bond of the slab counts as reacted, and is used only where no other was found, or where most clusters react. A cluster is heaped if an atom sits on top of others, or stands over 1.2 Å above one and clearly further from the slab, so an upright one counts. Any other is called flat, and can be tilted, puckered or even three-dimensional. Either may be a saddle. This method missed our own marks against measurements. In r²SCAN+rVV10, dimers' binding on metals had a median error of 47% (0.09 eV; always guessing the measured median gives 34%), too strong in 6 of 14, with the right sign in 10 of 11 changes over 0.1 eV. Lone atoms' binding, nearly all on metals, had a median error of 26% (0.53 eV; always guessing the measured median gives 15%), too strong in 21 of 26, with the right sign in 48 of 62 changes over 0.1 eV. Whether the flat cluster of six is the lower gave the observed wetting in 50 of 59 pairs, and wrongly said 'wets' in 9 and 'does not wet' in 0, while guessing that metals alone are wetted gets 50. No nitride, silica or passivated face was among these. The search can miss a form's lowest cluster, and the slab, its mesh or a sheet's cell can be too small. A search of twice the effort from another seed, on 25 random pairs whose surface mostly stays intact, ended over 0.1 eV lower for 8 of 129 structures and as much higher for 1 (by at most 1.2 eV, or 11% of that one's binding against free atoms). It found 6 forms that the first hadn't, and missed 3. With a denser mesh (and a metal one layer thicker) or a wider sheet, the binding per atom of 12 clusters of four against free atoms moved by at most 0.09 eV (2%). Heaped less flat moved by at most 0.11 eV (10% of its mean size), but for one case whose new search missed the lowest heap, by 2.0 eV."], "members": [{"member": "Ag", "note": "Its flat form's atoms differ in height by 1.2 Å, so that form isn't a level layer. Its own record lists doubts.", "r²SCAN+rVV10": 0.66, "RPBE": 0.36, "PBEsol": 0.62}, {"member": "Au", "note": "Its own record lists doubts.", "r²SCAN+rVV10": 0.41, "RPBE": 0.11, "PBEsol": 0.38}, {"member": "Cu", "note": "Its own record lists doubts.", "r²SCAN+rVV10": 0.8, "RPBE": 0.66, "PBEsol": 0.79}, {"member": "Ni", "note": "Its flat form's atoms differ in height by 0.9 Å, so that form isn't a level layer. A reacted structure lies 1.2 eV lower in r²SCAN+rVV10. Its own record lists doubts.", "r²SCAN+rVV10": 0.86}, {"member": "Pd", "note": "Its flat form's atoms differ in height by 1.1 Å, so that form isn't a level layer. A reacted structure lies 2.8 eV lower in r²SCAN+rVV10. Its own record lists doubts.", "r²SCAN+rVV10": 0.49, "PBEsol": 0.52}, {"member": "Pt", "note": "Its flat form's atoms differ in height by 1.1 Å, so that form isn't a level layer. A reacted structure lies 4.7 eV lower in r²SCAN+rVV10. Its own record lists doubts.", "r²SCAN+rVV10": 0.76, "RPBE": 0.57, "PBEsol": 0.83}, {"member": "Zn", "note": "Its flat form's atoms differ in height by 1.0 Å, so that form isn't a level layer. Its own record lists doubts.", "r²SCAN+rVV10": 0.32, "RPBE": 0.22, "PBEsol": 0.32}], "agreement": {"margin": 0.04, "all methods": {"on_each_member's_sign": {"agree": 6, "disagree": 0}, "on_each_pair's_order": {"agree": 13, "disagree": 1, "too_close_to_tell": 1}}, "PBEsol against r²SCAN+rVV10": {"on_each_member's_sign": {"agree": 6, "disagree": 0}, "on_each_pair's_order": {"agree": 14, "disagree": 0, "too_close_to_tell": 1}, "mean_difference": 0.00333, "mean_absolute_difference_as_percent_of_the_mean_size": 5.2, "mean_absolute_difference_in_changes_between_members_as_percent_of_their_mean_size": 20.4}, "RPBE against r²SCAN+rVV10": {"on_each_member's_sign": {"agree": 5, "disagree": 0}, "on_each_pair's_order": {"agree": 8, "disagree": 1, "too_close_to_tell": 1}, "mean_difference": -0.206, "mean_absolute_difference_as_percent_of_the_mean_size": 34.9, "mean_absolute_difference_in_changes_between_members_as_percent_of_their_mean_size": 42.7}}}]}